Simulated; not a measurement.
{"formula": "RhPdGe", "space_group": "Pnma", "property": "plasma frequency and Fermi velocity", "method": {"name": "r²SCAN", "program": "The DFT code and BoltzTraP2 26.3.1", "known_error": "In our tests on 28 metals, its plasma frequencies missed the measured ones by 13% in the median and were mostly too high, most of all in the magnets Fe and FeSn, at 1.7 and 2.6 times the measured."}, "notes": ["BoltzTraP2 interpolated the bands from 510 irreducible k-points. The sums over the Fermi surface are at 300 K, without spin–orbit coupling. The plasma frequency is Drude's, unscreened. All electrons are taken to have one mean free path λ, which isn't calculated. Correlations that make electrons heavier are left out."], "values": {"plasma_frequency_eV": 3.71, "rms_fermi_velocity_1e5_m_per_s": 4.06, "resistivity_times_mean_free_path_1e-16_ohm_m2": 15.7, "lowest_plasma_frequency_eV": 2.63, "highest_plasma_frequency_eV": 4.65, "resistivity_times_mean_free_path_along_best_axis_1e-16_ohm_m2": 10.7, "resistivity_times_mean_free_path_along_worst_axis_1e-16_ohm_m2": 28.7}, "structure": {"cell": {"a": 5.972, "b": 3.961, "c": 7.42}, "sites": [["Rh", "4c", 0.1547, 0.25, 0.0678], ["Pd", "4c", 0.0344, 0.25, 0.6809], ["Ge", "4c", 0.2509, 0.25, 0.3838]], "relaxed_in": "r²SCAN", "starting_structure": "a guess, made by putting other elements into another crystal's structure, and relaxing or resizing it with learned potentials"}, "ground_state": {"method": "r²SCAN", "program": "dft", "energy_above_hull_meV_per_atom": 0, "magnetic_order": "none"}, "notes_on_the_results": {"notes": ["The plasma frequency is 4.65 eV along c, 3.58 along b and 2.63 along a, with a root mean square of 3.71. On their own k-mesh, these sums have 0.47 states per eV and atom at the Fermi level.", "The resistivity times λ is 10.7 × 10⁻¹⁶ Ω m² along c, 15.9 along b and 28.7 along a, with a harmonic mean of 15.7."]}, "run_times": {"this_property": ["r²SCAN single point with band energies, 5 runs (12 atoms, 240 k-points): from 12 s (bands at 84 k-points) to 21 s (bands at 510 k-points) on 16 vCPUs (AMD EPYC), summing to 86 s.", "BoltzTraP2, band interpolation and Boltzmann transport, 3 runs (12 atoms, 6 bands): from 4 s (84 irreducible k-points) to 5 s (510 irreducible k-points) on 4 vCPUs (AMD EPYC), summing to 13 s.", "Together these used 24 vCPU-minutes."]}}